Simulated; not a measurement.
{"material": "R-3m B₆As(01-12) on Pca2₁ CoAsS(120)", "family": "junctions of semiconductors and insulators", "design": {"substrate": "CoAsS", "film": "B6As", "fit": 1}, "method": "One abrupt interface between two stoichiometric slabs in vacuum, at 0 K, with the film strained to the substrate. Indices are on the axes of each space group's standard setting. Each crystal was relaxed beforehand in r²SCAN+rVV10 in VASP. The learned potential PET-MAD ranked its faces and endings, and with D3 chose the arrangement, and but for magnetic metals and some other magnets set the film's thinning and inner displacements and each slab's far face, which DFT holds as they are. r²SCAN+rVV10 in our DFT code (PAW, 480 eV, dipole correction) relaxed up to 6 Å on each side of the interface, and the same atoms of each slab alone, for up to three pairs of endings. The values are those of the pair with the highest work of separation less the cost of its two cuts, which is the potential's less what the bare slabs gain in DFT. Band edges are those of the unstrained bulk crystals in HSE06, plus any spin–orbit shift from r²SCAN in VASP, lined up by the atoms' potentials in each slab's middle, and followed to the interface along any field there.", "check_against_measurements": {"summary": "The valence offsets were compared with published measurements on 103 pairs, whatever face was measured, and the conduction offsets on 40, many of them derived from measured gaps. They were 0.91 and 0.93 eV off (root mean square). Half of the valence offsets were within 0.38 eV, but 19 missed by over 1 eV, and the worst by 3.9 eV. Sorted afterwards, those with a face that is said to be made neutral by a partly filled plane, or with a warning of a field, did no better than predicting no change, and those with a gap of over 6 eV were about 1.2 eV off. The work and the dipole are unchecked. About a fifth of the library was added after this comparison: most of its magnets, ordered alloys and semimetals, every crystal of over 24 atoms, and those with Pr, Nd or a noble gas.", "properties": {"valence offset": {"bar": "missed, with a mean error in a change of 0.92 eV, against a bar of 0.35 and 1.76 for predicting no change", "least_change_taken_as_resolved": "0.95 eV"}, "conduction offset": {"bar": "missed, with a mean error in a change of 0.70 eV, against a bar of 0.35 and 1.42 for predicting no change", "least_change_taken_as_resolved": "0.95 eV"}}}, "warnings": ["Nothing tests how far the two crystals would react in time, or whether this interface could be grown. Other faces, endings or oxygen contents can give very different values."], "caution": "Some of these results are doubtful; see the notes after them.", "substrate": {"formula": "CoAsS", "space_group": "Pca2_1", "lattice_lengths_A": [5.544, 5.55, 5.539], "face": "(120)", "cells_in_the_ending": 1, "outer_planes_before_relaxing": "CoS, As₂S at 0.6 Å, Co₂ at 1.5 Å, As₂S₂ at 2.5 Å (the cut goes through a plane of CoAs₂S₂, and leaves it partly filled, with CoS)", "on_the_relaxed_bare_face": "each element's outermost atom lies at a depth of 0.0 Å for S, 0.4 Å for Co and 0.5 Å for As", "hse06_gap_eV": 1.78, "r2scan_rvv10_gap_without_spin_orbit_coupling_eV": 1.12, "spin_orbit_coupling_included": true, "bare_ionisation_energy_eV": 5.74, "bare_electron_affinity_eV": 3.96}, "film": {"formula": "B6As", "space_group": "R-3m", "lattice_lengths_A": [6.13, 6.13, 11.879], "face": "(01-12)", "cells_in_the_ending": 1, "outer_planes_before_relaxing": "B₃, As at 0.6 Å, B₃ at 1.1 Å, B₃ at 1.7 Å", "on_the_relaxed_bare_face": "each element's outermost atom lies at a depth of 0.0 Å for B and 0.2 Å for As", "note": "The lattice lengths are the unstrained crystal's, and the bare levels the strained film's.", "hse06_gap_eV": 3.39, "r2scan_rvv10_gap_without_spin_orbit_coupling_eV": 2.84, "spin_orbit_coupling_included": true, "bare_ionisation_energy_eV": 6.82, "bare_electron_affinity_eV": 3.42}, "fit": "2 cells of B₆As(01-12) on 1 of CoAsS(120), with [01-1-1] along [001], in 68.7 Å² and 248 atoms; the film is strained by +4.3% and +1.1% in the plane and −0.9% along its normal", "values": {"valence_offset_eV": -0.96, "conduction_offset_eV": 0.65, "work_of_separation_J_per_m2": 1.73, "shortest_distance_across_A": 1.87, "interface_dipole_eV": 0.12, "alignment": "straddling (type I), with the lower conduction edge in CoAsS and the higher valence edge in CoAsS"}, "standard_errors": {}, "definitions": {"valence_offset_eV": "The film's valence edge less the substrate's.", "conduction_offset_eV": "The film's conduction edge less the substrate's.", "work_of_separation_J_per_m2": "The energy to part the interface into two relaxed slabs, with the film still strained.", "shortest_distance_across_A": "The shortest distance between an atom of the substrate and one of the film.", "interface_dipole_eV": "How far joining raises the film's levels against the substrate's, from where a common vacuum level puts them."}, "search": ["the learned potential PET-MAD, with D3's dispersion, relaxed 32 placings, and has a work of separation of 2.10 J/m² for this one", "CoAsS ends, before relaxing and in one cell of its face, in CoS, As₂S at 0.6 Å, Co₂ at 1.5 Å, As₂S₂ at 2.5 Å (the cut goes through a plane of CoAs₂S₂, and leaves it partly filled, with CoS)", "B₆As ends, before relaxing and in one cell of its face, in B₃, As at 0.6 Å, B₃ at 1.1 Å, B₃ at 1.7 Å"], "other_endings": [], "bonding": "shortest distance across 1.87 Å (B–S, the film's atom first); contacts within 1.17 times their covalent radii and 0.7 Å of both atoms' shortest: B–S 2.9 per nm² at 1.87–1.98 Å, B–As 2.9 per nm² at 2.07–2.17 Å, As–Co 1.5 per nm² at 2.19 Å, B–Co 1.5 per nm² at 2.29 Å", "structure": {"cell_A": [[5.539, 0.0, 0.0], [0.0, 12.399, 0.0], [0.0, 0.0, 56.0]], "symbols": "S Co As As S Co Co S As S As Co Co As S As S Co Co S As S As Co Co As S As S Co Co S As S As Co Co As S As S Co Co S As S As Co Co As S As S Co Co S As S As Co Co As S As S Co Co S As S As Co Co As S As S Co Co S As S As Co Co As S As S Co Co S As S As Co Co As S As S Co Co S As As Co S B B B As B B B B B B As B B B B B B As B B B B B B As B B B B B B As B B B B B B As B B B B B B As B B B B B B As B B B B B B As B B B B B B As B B B B B B As B B B B B B As B B B B B B As B B B B B B As B B B B B B As B B B B B B As B B B B B B As B B B B B B As B B B B B B As B B B B B B As B B B", "substrate_atoms": 108, "positions_from_the_learned_potential_A": [[3.46, 7.25, 7.01], [5.45, 7.91, 7.46], [1.94, 8.9, 7.76], [1.96, 11.44, 7.53], [0.72, 5.93, 7.67], [2.7, 5.72, 8.54], [0.09, 11.59, 8.79], [3.46, 11.46, 9.34], [4.84, 5.23, 9.36], [3.49, 2.22, 9.46], [4.84, 8.38, 9.55], [5.49, 3.01, 9.84], [2.76, 9.31, 9.92], [2.09, 3.95, 9.98], [0.68, 10.12, 10.18], [2.09, 7.1, 10.2], [0.71, 0.9, 10.04], [2.78, 0.62, 10.92], [5.53, 6.78, 11.12], [3.45, 6.49, 11.93], [4.9, 0.32, 11.87], [3.45, 9.65, 11.99], [4.87, 3.44, 11.97], [0.01, 10.47, 12.26], [2.77, 4.38, 12.3], [2.13, 11.44, 12.55], [0.68, 5.2, 12.56], [2.12, 2.15, 12.58], [0.67, 8.32, 12.63], [2.77, 8.05, 13.44], [0.0, 1.84, 13.56], [3.44, 1.56, 14.39], [4.89, 7.75, 14.39], [3.44, 4.69, 14.44], [4.89, 10.88, 14.45], [0.0, 5.52, 14.71], [2.77, 11.82, 14.78], [2.12, 6.46, 15.04], [0.67, 0.25, 15.04], [2.12, 9.59, 15.09], [0.67, 3.38, 15.1], [2.77, 3.09, 15.92], [0.0, 9.29, 16.04], [3.44, 9.0, 16.87], [4.89, 2.79, 16.88], [3.44, 12.13, 16.92], [4.89, 5.92, 16.93], [0.0, 0.56, 17.19], [2.77, 6.86, 17.26], [2.12, 1.5, 17.52], [0.67, 7.69, 17.53], [2.12, 4.63, 17.57], [0.67, 10.82, 17.58], [2.77, 10.53, 18.41], [0.0, 4.33, 18.53], [3.44, 4.04, 19.35], [4.89, 10.23, 19.36], [3.44, 7.17, 19.41], [4.89, 0.96, 19.41], [0.0, 8.0, 19.67], [2.77, 1.9, 19.74], [2.12, 8.94, 20.0], [0.67, 2.73, 20.01], [2.12, 12.07, 20.06], [0.67, 5.86, 20.06], [2.77, 5.58, 20.89], [0.0, 11.77, 21.01], [3.44, 11.49, 21.83], [4.89, 5.28, 21.84], [3.44, 2.21, 21.89], [4.89, 8.4, 21.89], [0.0, 3.04, 22.15], [2.77, 9.34, 22.22], [2.12, 3.99, 22.48], [0.67, 10.18, 22.49], [2.12, 7.11, 22.54], [0.67, 0.9, 22.54], [2.77, 0.62, 23.37], [0.0, 6.81, 23.49], [3.44, 6.53, 24.31], [4.89, 0.32, 24.33], [3.44, 9.67, 24.38], [4.9, 3.43, 24.37], [5.53, 10.49, 24.65], [2.79, 4.37, 24.68], [2.1, 11.43, 24.94], [0.68, 5.19, 24.95], [2.13, 2.15, 25.03], [0.65, 8.36, 25.02], [2.75, 8.07, 25.81], [0.02, 1.85, 25.97], [3.44, 1.57, 26.81], [4.86, 7.75, 26.79], [3.49, 4.62, 26.83], [4.83, 10.99, 26.96], [0.05, 5.45, 27.09], [2.69, 11.89, 27.09], [2.16, 6.39, 27.3], [0.7, 0.3, 27.45], [2.03, 9.7, 27.49], [0.76, 3.34, 27.63], [2.86, 3.12, 28.43], [5.49, 9.35, 28.46], [3.39, 9.07, 29.27], [4.86, 2.35, 29.21], [4.98, 5.72, 29.31], [2.93, 6.88, 29.34], [0.8, 7.59, 29.56], [2.42, 9.82, 48.99], [3.82, 10.63, 48.88], [3.82, 9.02, 48.88], [1.28, 0.52, 48.81], [2.36, 11.3, 48.13], [2.36, 8.34, 48.13], [5.04, 9.82, 47.82], [1.32, 9.82, 47.64], [3.99, 8.37, 47.32], [3.99, 11.27, 47.32], [5.1, 0.52, 47.02], [2.48, 8.85, 46.41], [2.48, 10.78, 46.41], [4.01, 9.82, 46.32], [0.51, 0.52, 45.25], [2.03, 7.68, 45.17], [2.03, 11.96, 45.17], [5.04, 9.82, 44.59], [0.53, 8.1, 44.21], [0.53, 11.54, 44.21], [3.17, 0.52, 43.95], [5.03, 0.52, 43.72], [2.13, 11.54, 43.46], [2.13, 8.1, 43.46], [3.16, 9.82, 43.06], [0.64, 11.96, 42.49], [0.63, 7.67, 42.49], [2.17, 0.52, 42.41], [4.18, 9.82, 41.33], [0.18, 10.77, 41.26], [0.18, 8.87, 41.26], [3.19, 0.52, 40.68], [4.22, 11.2, 40.29], [4.22, 8.44, 40.29], [1.32, 9.82, 40.03], [3.18, 9.82, 39.8], [0.28, 8.44, 39.54], [0.28, 11.2, 39.54], [1.31, 0.52, 39.14], [4.33, 8.87, 38.56], [4.32, 10.77, 38.56], [0.32, 9.82, 38.49], [2.33, 0.52, 37.41], [3.87, 7.67, 37.34], [3.87, 11.97, 37.34], [1.34, 9.82, 36.76], [2.37, 8.1, 36.36], [2.37, 11.54, 36.36], [5.01, 0.52, 36.1], [1.33, 0.52, 35.87], [3.97, 11.54, 35.62], [3.97, 8.1, 35.61], [5.0, 9.84, 35.24], [2.47, 11.99, 34.64], [2.48, 7.7, 34.69], [4.0, 0.51, 34.55], [0.52, 9.88, 33.53], [2.04, 10.84, 33.39], [2.05, 8.95, 33.55], [4.94, 0.48, 32.72], [0.54, 11.2, 32.34], [0.59, 8.4, 32.65], [3.23, 9.82, 32.27], [5.09, 9.75, 32.02], [2.22, 8.39, 31.97], [2.16, 11.19, 31.59], [3.15, 6.71, 31.51], [0.79, 8.75, 31.0], [0.72, 10.44, 30.72], [2.32, 9.66, 30.77], [2.42, 3.62, 48.99], [3.82, 4.43, 48.88], [3.82, 2.82, 48.88], [1.28, 6.72, 48.81], [2.36, 5.1, 48.13], [2.36, 2.14, 48.13], [5.04, 3.62, 47.82], [1.32, 3.62, 47.64], [3.99, 2.17, 47.32], [3.99, 5.07, 47.32], [5.1, 6.72, 47.02], [2.48, 2.65, 46.41], [2.48, 4.58, 46.41], [4.01, 3.62, 46.32], [0.51, 6.72, 45.25], [2.03, 1.48, 45.17], [2.03, 5.76, 45.17], [5.04, 3.62, 44.59], [0.53, 1.9, 44.21], [0.53, 5.34, 44.21], [3.17, 6.72, 43.95], [5.03, 6.72, 43.72], [2.13, 5.34, 43.46], [2.13, 1.9, 43.46], [3.16, 3.62, 43.06], [0.64, 5.77, 42.49], [0.63, 1.47, 42.49], [2.17, 6.72, 42.41], [4.18, 3.62, 41.33], [0.18, 4.57, 41.26], [0.18, 2.67, 41.26], [3.19, 6.72, 40.68], [4.22, 5.0, 40.29], [4.22, 2.24, 40.29], [1.32, 3.62, 40.03], [3.18, 3.62, 39.8], [0.28, 2.24, 39.54], [0.28, 5.0, 39.54], [1.31, 6.72, 39.14], [4.33, 2.67, 38.56], [4.32, 4.57, 38.56], [0.32, 3.62, 38.49], [2.33, 6.72, 37.41], [3.87, 1.47, 37.34], [3.87, 5.77, 37.34], [1.34, 3.62, 36.76], [2.37, 1.9, 36.36], [2.37, 5.34, 36.36], [5.01, 6.72, 36.1], [1.33, 6.72, 35.87], [3.97, 5.34, 35.62], [3.97, 1.9, 35.61], [5.0, 3.61, 35.23], [2.47, 5.74, 34.64], [2.47, 1.47, 34.62], [3.99, 6.71, 34.6], [0.46, 3.57, 33.49], [1.99, 4.52, 33.39], [1.98, 2.61, 33.34], [5.09, 6.7, 32.96], [0.5, 5.0, 32.49], [0.46, 2.19, 32.41], [3.08, 3.59, 32.09], [4.95, 3.63, 32.01], [2.04, 2.19, 31.58], [2.07, 4.99, 31.67], [3.15, 0.52, 30.99], [0.51, 2.83, 30.78], [0.52, 4.56, 30.79], [2.1, 3.63, 30.47]], "relaxed_positions_A": [[3.46, 7.25, 7.01], [5.45, 7.91, 7.46], [1.94, 8.9, 7.76], [1.96, 11.44, 7.53], [0.72, 5.93, 7.67], [2.7, 5.72, 8.54], [0.09, 11.59, 8.79], [3.46, 11.46, 9.34], [4.84, 5.23, 9.36], [3.49, 2.22, 9.46], [4.84, 8.38, 9.55], [5.49, 3.01, 9.84], [2.76, 9.31, 9.92], [2.09, 3.95, 9.98], [0.68, 10.12, 10.18], [2.09, 7.1, 10.2], [0.71, 0.9, 10.04], [2.78, 0.62, 10.92], [5.53, 6.78, 11.12], [3.45, 6.49, 11.93], [4.9, 0.32, 11.87], [3.45, 9.65, 11.99], [4.87, 3.44, 11.97], [0.01, 10.47, 12.26], [2.77, 4.38, 12.3], [2.13, 11.44, 12.55], [0.68, 5.2, 12.56], [2.12, 2.15, 12.58], [0.67, 8.32, 12.63], [2.77, 8.05, 13.44], [0.0, 1.84, 13.56], [3.44, 1.56, 14.39], [4.89, 7.75, 14.39], [3.44, 4.69, 14.44], [4.89, 10.88, 14.45], [0.0, 5.52, 14.71], [2.77, 11.82, 14.78], [2.12, 6.46, 15.04], [0.67, 0.25, 15.04], [2.12, 9.59, 15.09], [0.67, 3.38, 15.1], [2.77, 3.09, 15.92], [0.0, 9.29, 16.04], [3.44, 9.0, 16.87], [4.89, 2.79, 16.88], [3.44, 12.13, 16.92], [4.89, 5.92, 16.93], [0.0, 0.56, 17.19], [2.77, 6.86, 17.26], [2.12, 1.5, 17.52], [0.67, 7.69, 17.53], [2.12, 4.63, 17.57], [0.67, 10.82, 17.58], [2.77, 10.53, 18.41], [0.0, 4.33, 18.53], [3.44, 4.04, 19.35], [4.89, 10.23, 19.36], [3.44, 7.17, 19.41], [4.89, 0.96, 19.41], [0.0, 8.0, 19.67], [2.77, 1.9, 19.74], [2.12, 8.94, 20.0], [0.67, 2.73, 20.01], [2.12, 12.07, 20.06], [0.67, 5.86, 20.06], [2.77, 5.58, 20.89], [0.0, 11.77, 21.01], [3.44, 11.49, 21.83], [4.89, 5.28, 21.84], [3.44, 2.21, 21.89], [4.89, 8.4, 21.89], [0.0, 3.04, 22.15], [2.77, 9.34, 22.22], [2.12, 3.99, 22.48], [0.67, 10.18, 22.49], [2.12, 7.11, 22.54], [0.67, 0.9, 22.54], [2.77, 0.62, 23.37], [0.0, 6.81, 23.49], [3.44, 6.53, 24.31], [4.89, 0.32, 24.33], [3.43, 9.67, 24.38], [4.9, 3.43, 24.36], [5.53, 10.5, 24.66], [2.79, 4.37, 24.68], [2.09, 11.44, 24.95], [0.67, 5.19, 24.95], [2.13, 2.16, 25.01], [0.65, 8.35, 25.03], [2.75, 8.06, 25.82], [0.04, 1.86, 25.95], [3.47, 1.59, 26.79], [4.86, 7.75, 26.79], [3.49, 4.62, 26.82], [4.86, 10.98, 26.98], [0.05, 5.44, 27.09], [2.72, 11.89, 27.1], [2.15, 6.38, 27.29], [0.73, 0.32, 27.43], [2.04, 9.69, 27.51], [0.75, 3.33, 27.6], [2.86, 3.13, 28.39], [5.49, 9.33, 28.47], [3.39, 9.02, 29.28], [4.87, 2.31, 29.2], [5.01, 5.7, 29.32], [2.91, 6.87, 29.37], [0.79, 7.6, 29.58], [2.44, 9.83, 49.05], [3.84, 10.63, 48.93], [3.84, 9.02, 48.94], [1.29, 0.52, 48.87], [2.38, 11.31, 48.18], [2.37, 8.34, 48.19], [5.06, 9.83, 47.87], [1.33, 9.82, 47.7], [4.01, 8.37, 47.38], [4.01, 11.28, 47.37], [5.12, 0.53, 47.08], [2.5, 8.86, 46.47], [2.49, 10.79, 46.46], [4.03, 9.82, 46.38], [0.53, 0.52, 45.31], [2.05, 7.68, 45.23], [2.05, 11.97, 45.23], [5.06, 9.82, 44.65], [0.54, 8.11, 44.27], [0.55, 11.54, 44.27], [3.19, 0.52, 44.01], [5.05, 0.52, 43.78], [2.15, 11.54, 43.52], [2.15, 8.11, 43.52], [3.18, 9.82, 43.12], [0.65, 11.97, 42.55], [0.65, 7.68, 42.55], [2.19, 0.52, 42.47], [4.2, 9.82, 41.39], [0.2, 10.78, 41.32], [0.2, 8.87, 41.32], [3.21, 0.52, 40.74], [4.23, 11.21, 40.34], [4.24, 8.44, 40.34], [1.34, 9.82, 40.08], [3.2, 9.82, 39.85], [0.3, 8.44, 39.6], [0.3, 11.21, 39.6], [1.33, 0.52, 39.2], [4.34, 8.87, 38.62], [4.34, 10.78, 38.62], [0.34, 9.82, 38.55], [2.35, 0.52, 37.47], [3.88, 7.68, 37.39], [3.88, 11.97, 37.4], [1.36, 9.82, 36.82], [2.38, 8.11, 36.42], [2.39, 11.54, 36.42], [5.03, 0.52, 36.16], [1.35, 0.52, 35.93], [3.99, 11.54, 35.67], [3.99, 8.11, 35.67], [5.02, 9.84, 35.28], [2.48, 12.0, 34.69], [2.5, 7.7, 34.74], [4.03, 0.52, 34.6], [0.52, 9.88, 33.57], [2.05, 10.85, 33.43], [2.06, 8.94, 33.6], [4.95, 0.49, 32.76], [0.54, 11.2, 32.37], [0.59, 8.4, 32.68], [3.22, 9.82, 32.31], [5.09, 9.75, 32.06], [2.21, 8.39, 32.01], [2.16, 11.19, 31.62], [3.14, 6.72, 31.54], [0.79, 8.77, 31.04], [0.71, 10.45, 30.71], [2.31, 9.66, 30.81], [2.44, 3.63, 49.05], [3.84, 4.43, 48.93], [3.84, 2.82, 48.94], [1.29, 6.72, 48.87], [2.38, 5.11, 48.18], [2.37, 2.14, 48.19], [5.06, 3.63, 47.87], [1.33, 3.63, 47.7], [4.01, 2.17, 47.38], [4.01, 5.08, 47.37], [5.12, 6.73, 47.08], [2.5, 2.66, 46.47], [2.49, 4.59, 46.46], [4.03, 3.62, 46.38], [0.53, 6.72, 45.31], [2.05, 1.48, 45.23], [2.05, 5.77, 45.23], [5.06, 3.62, 44.65], [0.54, 1.91, 44.27], [0.55, 5.34, 44.27], [3.19, 6.72, 44.01], [5.05, 6.72, 43.78], [2.15, 5.34, 43.52], [2.15, 1.91, 43.52], [3.18, 3.62, 43.12], [0.65, 5.77, 42.55], [0.65, 1.48, 42.55], [2.19, 6.72, 42.47], [4.2, 3.62, 41.39], [0.2, 4.58, 41.32], [0.2, 2.67, 41.32], [3.21, 6.72, 40.74], [4.23, 5.01, 40.34], [4.24, 2.24, 40.34], [1.34, 3.62, 40.08], [3.2, 3.62, 39.85], [0.3, 2.24, 39.6], [0.3, 5.01, 39.6], [1.33, 6.72, 39.2], [4.34, 2.67, 38.62], [4.34, 4.58, 38.62], [0.34, 3.62, 38.55], [2.35, 6.72, 37.47], [3.88, 1.48, 37.39], [3.88, 5.77, 37.4], [1.36, 3.62, 36.82], [2.38, 1.91, 36.42], [2.39, 5.34, 36.42], [5.03, 6.72, 36.16], [1.35, 6.72, 35.93], [3.99, 5.34, 35.67], [3.99, 1.91, 35.67], [5.02, 3.62, 35.28], [2.49, 5.74, 34.69], [2.49, 1.47, 34.68], [4.01, 6.72, 34.65], [0.47, 3.58, 33.53], [2.0, 4.53, 33.43], [1.99, 2.61, 33.38], [5.08, 6.7, 32.98], [0.51, 5.0, 32.53], [0.48, 2.19, 32.45], [3.1, 3.59, 32.13], [4.96, 3.63, 32.05], [2.06, 2.19, 31.6], [2.08, 5.0, 31.71], [3.18, 0.51, 31.02], [0.52, 2.82, 30.81], [0.53, 4.56, 30.83], [2.11, 3.64, 30.5]], "largest_force_eV_per_A": 0.019}, "notes_on_the_results": {"warnings": ["Alone, the slab of CoAsS has states deep in its gap, as a face that isn't fully reconstructed does. Its bare levels, the dipole and the work may therefore be far from a real surface's, and so may the line-up where the crystals hardly bond.", "The joined cell has next to no gap in r²SCAN, so the offsets depend on how the states there are filled."]}, "run_times": ["structure search with the learned potential PET-MAD and D3 (248 atoms): 684 s on 16 vCPUs (AMD EPYC).", "r²SCAN+rVV10 potentials and edges of a bulk crystal in our DFT code, 2 runs (12 to 14 atoms): 6 to 11 s each on 16 vCPUs (AMD EPYC, Intel Xeon).", "HSE06 band edges of a bulk crystal in our DFT code, 2 runs (12 to 14 atoms): 7 to 16 s each on 16 vCPUs (AMD EPYC).", "r²SCAN+rVV10 relaxation of a slab in our DFT code, 3 runs (108 to 248 atoms): 368 to 1,506 s each on 16 vCPUs (AMD EPYC, Intel Xeon).", "r²SCAN+rVV10 single point of a slab in our DFT code, 3 runs (108 to 248 atoms): 42 to 289 s each on 16 vCPUs (AMD EPYC, Intel Xeon)."]}